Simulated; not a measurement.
{"formula": "Sr3Sb2", "space_group": "Pnma", "property": "Bader charges", "method": {"name": "r²SCAN+rVV10, with Bader's analysis of the density", "program": "our DFT code", "known_error": "In our tests on over 100 crystals, our DFT code's and VASP's mean charges of an element differed by 0.01 e in the median, and by about 0.3 e at most, in perchlorates, where our DFT code's match a calculation with all the electrons."}, "notes": ["A Bader charge is not an oxidation state: in a salt it's usually smaller, and in an alloy it also counts how the atoms share the space.", "Our own script averages the atoms' charges, and gives any maximum of the density on a bond between two like atoms of a non-metal or metalloid to those atoms.", "The values leave out spin–orbit coupling.", "The remaining notes are on the crystal's structure and ground state.", "Without spin–orbit coupling, a narrow gap in r²SCAN+rVV10 of a compound of Sb, Te, Hg or Tl can be too wide as well as too narrow."], "values": {"mean_charges_e": {"Sr": 1.37, "Sb": -2.06}, "mean_basin_volumes_Å3": {"Sr": 22.8, "Sb": 59.3}}, "structure": {"cell": {"a": 8.527, "b": 4.845, "c": 18.123}, "sites": [["Sr", "4c", 0.0155, 0.25, 0.1077], ["Sr", "4c", 0.1425, 0.25, 0.7182], ["Sr", "4c", 0.3672, 0.25, 0.9369], ["Sb", "4c", 0.1505, 0.25, 0.3009], ["Sb", "4c", 0.2688, 0.25, 0.5451]], "relaxed_in": "r²SCAN+rVV10", "starting_structure": "a guess, made by putting other elements into another crystal's structure, and relaxing or resizing it with learned potentials"}, "ground_state": {"method": "r²SCAN+rVV10", "program": "our DFT code", "energy_above_hull_meV_per_atom": 0, "magnetic_order": "none"}, "run_times": {"this_property": ["Our DFT code, r²SCAN+rVV10 single point with Bader charges (20 atoms, 48 k-points): 33 s on 16 vCPUs (AMD EPYC)."]}}